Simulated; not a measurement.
{"series": "Pairs of Al on a site of Ge with a defect on a site of O in quartz-type GeO2, at the charge +1", "what_changes": "the partner", "about": "These values are gathered from the members' own records, and the series may have further members that aren't given here. A pair of members is compared in the methods that have both. The methods disagree on it if two put it in opposite orders, each by more than any stated margin, and it's otherwise too close to tell if one is within that margin. Signs are counted likewise. A percentage is null where the mean size is within the margin. Agreement between methods doesn't show that they're right.", "quantities": [{"quantity": "the relaxation volume with the Fermi level tied to the conduction band's edge, in Å³", "methods_and_checks": ["Plane-wave PAW DFT, from supercells' stresses, with each method on its own lattice. Against measurements, and as a share of their mean size, HSE06 missed the volumes of 12 dopants in Si, Ge, GaAs and diamond by 20% on average, the pressure shifts of 16 levels in Si, Ge, GaAs and InP by 19%, and the traceless dipoles of 6 defects in Si and diamond by 26%, with every clear sign right. Most of those levels' shifts are largely the band's own. No other host was checked, and so no oxide or nitride."], "members": [{"member": "F on a site of O", "HSE06": 10.7, "DD-r²SCAN": 9.5, "HSEsol": 7.8}, {"member": "N on a site of O", "note": "This volume probably depends on the supercell.", "HSE06": 3.5, "DD-r²SCAN": 4.1, "r²SCAN": 5.6}, {"member": "a vacancy of O", "HSE06": -3.5, "DD-r²SCAN": -4.3, "r²SCAN": -1.6}], "agreement": {"margin": 0.7, "all methods": {"on_each_member's_sign": {"agree": 3, "disagree": 0}, "on_each_pair's_order": {"agree": 3, "disagree": 0}}, "DD-r²SCAN against HSE06": {"on_each_member's_sign": {"agree": 3, "disagree": 0}, "on_each_pair's_order": {"agree": 3, "disagree": 0}, "mean_difference": -0.467, "mean_absolute_difference_as_percent_of_the_mean_size": 14.7, "mean_absolute_difference_in_changes_between_members_as_percent_of_their_mean_size": 12.7}, "r²SCAN against HSE06": {"on_each_member's_sign": {"agree": 2, "disagree": 0}, "on_each_pair's_order": {"agree": 1, "disagree": 0}, "mean_difference": 2.0, "mean_absolute_difference_as_percent_of_the_mean_size": 57.1, "mean_absolute_difference_in_changes_between_members_as_percent_of_their_mean_size": 2.9}}}]}